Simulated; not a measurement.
{"property": "energy of slip along a plane", "host": "ZnS", "host_structure": "zinc-blende", "slip": "slip by 1/6[1 1 -2] on (1 1 1), in the glide set", "condition": "10×10²⁰ free electrons per cm³", "series": ["The slip by 1/6[1 1 -2] on (1 1 1), in the glide set in zinc-blende ZnS, by free carriers"], "definition": "It's the generalised stacking-fault energy: the excess over the perfect crystal, for each unit of area, as the crystal above a plane slips on that below. Its highest value is the unstable fault energy, and isn't a dislocation's Peierls barrier. On the straight path the atoms and the cell relax only along the normal. No atom relaxes along the vector, and the plane keeps its smallest cell, so a lower route may exist. The carriers have a uniform background of opposite charge in place of dopants, in the neutral crystal's lattice. The smearing weakens their binding, and a deep level can draw only on the carriers of this short cell.", "method": "r²SCAN, with plane waves and PAW, in a leaning periodic cell of 14 atoms with no vacuum, and one slip plane in its 22 Å. The learned potential PET-MAD mapped 99 shifts, up to 0.8 Å to either side of the straight path, in the unstrained neutral crystal. It found no route over 4% lower, and r²SCAN's top fell by under 2% when it was shaken and freed sideways. The plane waves faded out smoothly about a cutoff of 360 eV, with Gaussian smearing of 0.1 eV, and energies are taken to zero width. It was relaxed on 10×10×1 (generalised) k-points, and its energy is on 21×21×2 (generalised). The DFT code's search for lower electronic states ran on each final structure, and included magnetic ones. HSE06, PBEsol and LDA repeated the highest points and the end as single points on r²SCAN's structures, at 300, 300 and 300 eV. The structures were scaled by 0.994 for PBEsol and 0.983 for LDA, which brings the pure host to that functional's own volume. HSE06 took the coarser mesh, and its energies add r²SCAN's change from that to the finer one. There is no spin–orbit coupling, and no vibration or temperature. Neighbours are listed out to 2.85 Å, or to 1.22 times the nearest one's distance if that is more.", "known_errors": "The energy of slip hasn't been checked against measurements. Cells half as long again moved six curves' tops by 0.3% on average. A search on a wider grid, with about four times the points, found no lower unbroken path for any of 20 curves drawn at random. The effect of strain or of carriers hasn't been checked against measurements.", "geometry_r2SCAN": {"vector_in_the_printed_cells_ang": [1.906, 1.1, 0.0], "its_length_ang": 2.201, "gap_between_the_atomic_planes_ang": 0.778}, "straight_path": {"highest_energy_mJ_per_m2": {"r2SCAN": 758, "HSE06": 744, "PBEsol": 792, "LDA": 868}, "agreement": "The methods agree on the sign. They span 124, or 16% of their mean size.", "its_share_of_the_vector": 0.5, "steepest_slope_r2SCAN_GPa": 11.58, "curve_r2SCAN": {"share_of_the_vector": [0.1, 0.2, 0.3, 0.4, 0.5, 0.6, 0.7, 0.8, 0.9, 1.0], "energy_mJ_per_m2": [138, 387, 594, 717, 758, 720, 600, 398, 157, 22.1], "restoring_stress_GPa": [10.46, 11.0, 7.61, 3.69, 0.05, -3.56, -7.41, -10.72, -10.19, 0.0], "expansion_along_the_normal_ang": [0.07, 0.14, 0.22, 0.26, 0.28, 0.26, 0.22, 0.16, 0.09, -0.01], "shortest_distance_across_the_plane_ang": ["S–Zn 2.26", "S–Zn 2.22", "S–Zn 2.21", "S–Zn 2.20", "S–Zn 2.20", "S–Zn 2.20", "S–Zn 2.21", "S–Zn 2.22", "S–Zn 2.26", "S–Zn 2.34"]}, "at_the_highest_point_r2SCAN": {"on_the_coarser_mesh_mJ_per_m2": 754, "nearest_inequivalent_atoms": [{"element": "S", "height_ang": -3.64, "neighbours_ang": "1 Zn at 2.321, 3 Zn at 2.339", "bader_charge_e": -0.98}, {"element": "Zn", "height_ang": -2.85, "neighbours_ang": "1 S at 2.306, 3 S at 2.339", "bader_charge_e": 0.96}, {"element": "S", "height_ang": -0.55, "neighbours_ang": "2 Zn at 2.197, 1 Zn at 2.306", "bader_charge_e": -0.99}, {"element": "Zn", "height_ang": 0.55, "neighbours_ang": "2 S at 2.197, 1 S at 2.292", "bader_charge_e": 0.93}, {"element": "S", "height_ang": 2.84, "neighbours_ang": "1 Zn at 2.292, 3 Zn at 2.338", "bader_charge_e": -0.98}, {"element": "Zn", "height_ang": 3.63, "neighbours_ang": "1 S at 2.328, 3 S at 2.338", "bader_charge_e": 0.94}], "cell_ang": [[3.812, 0.0, 0.0], [1.906, 3.301, 0.0], [-0.953, 1.65, 22.061]], "atoms_ang": ["Zn 1.906 1.100 0.281", "S 1.906 1.100 2.608", "Zn 3.812 2.201 3.399", "S 3.812 2.201 5.720", "Zn 1.906 3.301 6.512", "S 1.906 3.301 8.818", "Zn 2.859 1.650 9.911", "S 2.859 1.650 12.203", "Zn 0.953 2.751 12.994", "S 0.953 2.751 15.322", "Zn 2.859 3.851 16.111", "S 2.859 3.851 18.440", "Zn 2.859 1.650 19.226", "S 2.859 1.650 21.555"]}}, "energy_at_the_straight_path's_end_mJ_per_m2": {"r2SCAN": 22.1, "PBEsol": 21.4, "LDA": 24.6}, "perfect_crystal_r2SCAN": {"space_group": "F-43m (216)", "unstrained_cell_to_which_the_indices_refer": {"a_ang": 5.39, "b_ang": 5.39, "c_ang": 5.39, "alpha": 90.0, "beta": 90.0, "gamma": 90.0}, "bulk_modulus_at_fixed_shape_and_sites_GPa": 79, "unstrained_gap_eV": 2.71, "atoms": [{"element": "Zn", "neighbours_ang": "4 S at 2.334", "bader_charge_e": 0.94}, {"element": "S", "neighbours_ang": "4 Zn at 2.334", "bader_charge_e": -0.98}]}, "run_times": ["r²SCAN relaxation of the perfect crystal, in the DFT code (2 atoms): 7 s on 8 vCPUs (AMD EPYC).", "a search of paths of slip on the learned potential PET-MAD (8 atoms): 19 s on 16 vCPUs (Intel Xeon).", "r²SCAN single points of the perfect crystal, in the DFT code (14 atoms): 45 s on 8 vCPUs (AMD EPYC).", "r²SCAN relaxations and single points along a slip, in the DFT code, 2 runs (14 atoms): 79 to 444 s each on 16 vCPUs (AMD EPYC).", "HSE06 single points on r²SCAN's structures, in the DFT code (14 atoms): 18 s on one H200.", "PBEsol search for the perfect crystal's volume, in the DFT code (2 atoms): 4 s on 8 vCPUs (AMD EPYC).", "PBEsol single points on r²SCAN's structures, in the DFT code (14 atoms): 56 s on 16 vCPUs (AMD EPYC).", "LDA search for the perfect crystal's volume, in the DFT code (2 atoms): 4 s on 8 vCPUs (AMD EPYC).", "LDA single points on r²SCAN's structures, in the DFT code (14 atoms): 54 s on 16 vCPUs (AMD EPYC)."]}